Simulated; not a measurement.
{"material": "F-43m GaAs(110) on Pm-3m Ca₃PN(110)", "family": "junctions of semiconductors and insulators", "design": {"substrate": "Ca3PN", "film": "GaAs", "fit": 1}, "method": "One abrupt interface between two stoichiometric slabs in vacuum, at 0 K, with the film strained to the substrate. Indices are on the axes of each space group's standard setting. Each crystal was relaxed beforehand in r²SCAN+rVV10 in VASP. The learned potential PET-MAD ranked its faces and endings, and with D3 chose the arrangement, and but for magnetic metals and some other magnets set the film's thinning and inner displacements and each slab's far face, which DFT holds as they are. r²SCAN+rVV10 in our DFT code (PAW, 480 eV, dipole correction) relaxed up to 6 Å on each side of the interface, and the same atoms of each slab alone, for up to three pairs of endings. The values are those of the pair with the highest work of separation less the cost of its two cuts, which is the potential's less what the bare slabs gain in DFT. Band edges are those of the unstrained bulk crystals in HSE06, plus any spin–orbit shift from r²SCAN in VASP, lined up by the atoms' potentials in each slab's middle, and followed to the interface along any field there.", "check_against_measurements": {"summary": "The valence offsets were compared with published measurements on 103 pairs, whatever face was measured, and the conduction offsets on 40, many of them derived from measured gaps. They were 0.91 and 0.93 eV off (root mean square). Half of the valence offsets were within 0.38 eV, but 19 missed by over 1 eV, and the worst by 3.9 eV. Sorted afterwards, those with a face that is said to be made neutral by a partly filled plane, or with a warning of a field, did no better than predicting no change, and those with a gap of over 6 eV were about 1.2 eV off. The work and the dipole are unchecked. About a fifth of the library was added after this comparison: most of its magnets, ordered alloys and semimetals, every crystal of over 24 atoms, and those with Pr, Nd or a noble gas.", "properties": {"valence offset": {"bar": "missed, with a mean error in a change of 0.92 eV, against a bar of 0.35 and 1.76 for predicting no change", "least_change_taken_as_resolved": "0.95 eV"}, "conduction offset": {"bar": "missed, with a mean error in a change of 0.70 eV, against a bar of 0.35 and 1.42 for predicting no change", "least_change_taken_as_resolved": "0.95 eV"}}}, "known_limit": "Our DFT code often warns that a k-mesh, which is shifted off Γ, lacks the crystal's symmetry. For 107 bulk crystals with that warning, the HSE06 gaps were within 0.1 eV of VASP's. Its effect on the slabs is untested.", "warnings": ["Nothing tests how far the two crystals would react in time, or whether this interface could be grown. Other faces, endings or oxygen contents can give very different values."], "caution": "Some of these results are doubtful; see the notes after them.", "substrate": {"formula": "Ca3PN", "space_group": "Pm-3m", "lattice_lengths_A": [4.697, 4.697, 4.697], "face": "(110)", "cells_in_the_ending": 1, "outer_planes_before_relaxing": "Ca, CaPN at 1.7 Å (the cut goes through a plane of Ca₂, and leaves it partly filled, with Ca)", "on_the_relaxed_bare_face": "each element's outermost atom lies at a depth of 0.0 Å for Ca, 1.0 Å for N and 1.3 Å for P", "hse06_gap_eV": 1.62, "r2scan_rvv10_gap_without_spin_orbit_coupling_eV": 1.11, "spin_orbit_coupling_included": false, "bare_ionisation_energy_eV": 2.18, "bare_electron_affinity_eV": 0.56}, "film": {"formula": "GaAs", "space_group": "F-43m", "lattice_lengths_A": [5.65, 5.65, 5.65], "face": "(110)", "cells_in_the_ending": 1, "outer_planes_before_relaxing": "GaAs, GaAs at 2.0 Å", "on_the_relaxed_bare_face": "each element's outermost atom lies at a depth of 0.0 Å for As and 0.7 Å for Ga", "note": "The lattice lengths are the unstrained crystal's, and the bare levels the strained film's.", "hse06_gap_eV": 1.31, "r2scan_rvv10_gap_without_spin_orbit_coupling_eV": 1.02, "spin_orbit_coupling_included": true, "bare_ionisation_energy_eV": 5.07, "bare_electron_affinity_eV": 3.77}, "fit": "3 cells of GaAs(110) on 2 of Ca₃PN(110), with [1-1-2] along [1-10], in 62.4 Å² and 142 atoms; the film is strained by −4.0% and −4.0% in the plane and +2.5% along its normal", "values": {"valence_offset_eV": -0.59, "conduction_offset_eV": -0.9, "work_of_separation_J_per_m2": 0.57, "shortest_distance_across_A": 2.86, "interface_dipole_eV": 2.31, "alignment": "staggered (type II), with the lower conduction edge in GaAs and the higher valence edge in Ca₃PN"}, "standard_errors": {"valence_offset_eV": 0.2, "conduction_offset_eV": 0.2, "interface_dipole_eV": 0.2}, "definitions": {"valence_offset_eV": "The film's valence edge less the substrate's.", "conduction_offset_eV": "The film's conduction edge less the substrate's.", "work_of_separation_J_per_m2": "The energy to part the interface into two relaxed slabs, with the film still strained.", "shortest_distance_across_A": "The shortest distance between an atom of the substrate and one of the film.", "interface_dipole_eV": "How far joining raises the film's levels against the substrate's, from where a common vacuum level puts them.", "standard_errors": "Rough allowances for tied endings, a field in a slab, charge in r²SCAN's bands or a semimetal's gap on the k-mesh. They aren't statistical, and leave out the method's own error."}, "search": ["the learned potential PET-MAD, with D3's dispersion, relaxed 32 placings, and has a work of separation of 0.73 J/m² for this one", "Ca₃PN ends, before relaxing and in one cell of its face, in Ca, CaPN at 1.7 Å (the cut goes through a plane of Ca₂, and leaves it partly filled, with Ca)", "GaAs ends, before relaxing and in one cell of its face, in GaAs, GaAs at 2.0 Å"], "other_endings": [], "bonding": "shortest distance across 2.86 Å (As–Ca, the film's atom first); contacts within 1.17 times their covalent radii and 0.7 Å of both atoms' shortest: As–Ca 4.8 per nm² at 2.86–3.19 Å, Ga–Ca 3.2 per nm² at 3.36–3.45 Å", "structure": {"cell_A": [[0.0, 6.643, 0.0], [-9.395, 0.0, 0.0], [0.0, 0.0, 61.44]], "symbols": "Ca Ca P N Ca Ca Ca P N Ca Ca Ca P N Ca Ca Ca P N Ca Ca Ca P N Ca Ca Ca P N Ca Ca Ca P N Ca Ca Ca P N Ca Ca Ca P N Ca Ca Ca P N Ca Ca Ca P N Ca Ca Ca P N Ca Ca Ca P N Ca Ca Ca P N Ca Ga As Ga As Ga As Ga As Ga As Ga As Ga As Ga As Ga As Ga As Ga As Ga As Ga As Ga As Ga As Ga As Ga As Ga As Ga As Ga As Ga As Ga As Ga As Ga As Ga As Ga As Ga As Ga As Ga As Ga As Ga As Ga As Ga As Ga As Ga As Ga As", "substrate_atoms": 70, "positions_from_the_learned_potential_A": [[-2.35, 5.43, 6.88], [-4.7, 3.08, 7.91], [-4.7, 6.52, 8.22], [-2.35, 3.47, 7.94], [-2.35, 1.42, 9.4], [-2.35, 4.7, 9.91], [-4.7, 0.04, 11.31], [-4.7, 3.27, 11.37], [-2.35, 6.62, 11.29], [-2.35, 4.98, 12.95], [-2.35, 1.66, 12.95], [-4.7, 3.32, 14.61], [-4.7, 0.0, 14.61], [-2.35, 3.32, 14.61], [-2.35, 1.66, 16.27], [-2.35, 4.98, 16.27], [-4.7, 0.0, 17.93], [-4.7, 3.32, 17.93], [-2.35, 0.0, 17.93], [-2.35, 4.98, 19.59], [-2.35, 1.66, 19.59], [-4.7, 3.32, 21.25], [-4.7, 0.0, 21.25], [-2.35, 3.32, 21.25], [-2.35, 1.66, 22.91], [-2.35, 4.98, 22.91], [-4.7, 0.0, 24.62], [-4.71, 3.3, 24.38], [-2.35, 6.62, 24.56], [-2.28, 4.68, 26.02], [-2.35, 1.43, 26.5], [-4.69, 2.96, 28.29], [-4.69, 6.53, 27.66], [-2.32, 3.41, 27.95], [-2.32, 5.42, 29.05], [-7.05, 5.43, 6.88], [-0.0, 3.08, 7.91], [-0.01, 6.52, 8.22], [-7.05, 3.47, 7.94], [-7.05, 1.42, 9.4], [-7.05, 4.7, 9.91], [-0.0, 0.04, 11.31], [-0.01, 3.27, 11.37], [-7.05, 6.62, 11.29], [-7.05, 4.98, 12.95], [-7.05, 1.66, 12.95], [0.0, 3.32, 14.61], [0.0, 0.0, 14.61], [-7.05, 3.32, 14.61], [-7.05, 1.66, 16.27], [-7.05, 4.98, 16.27], [0.0, 0.0, 17.93], [0.0, 3.32, 17.93], [-7.05, 0.0, 17.93], [-7.05, 4.98, 19.59], [-7.05, 1.66, 19.59], [0.0, 3.32, 21.25], [0.0, 0.0, 21.25], [-7.05, 3.32, 21.25], [-7.05, 1.66, 22.91], [-7.05, 4.98, 22.91], [-9.39, 0.07, 24.58], [-0.0, 3.3, 24.35], [-7.05, 6.62, 24.57], [-7.1, 4.65, 26.0], [-7.04, 1.43, 26.5], [-9.39, 2.9, 28.37], [-0.02, 6.56, 27.58], [-7.07, 3.4, 27.96], [-7.07, 5.46, 28.97], [-8.0, 1.39, 53.85], [-7.13, 3.49, 54.56], [-7.74, 4.36, 52.33], [-7.0, 6.63, 52.19], [-7.76, 1.06, 50.16], [-7.02, 3.33, 50.21], [-7.75, 4.37, 48.14], [-7.0, 6.63, 48.14], [-7.75, 1.05, 46.09], [-7.0, 3.31, 46.09], [-7.75, 4.37, 44.04], [-7.0, 6.63, 44.04], [-7.75, 1.05, 41.99], [-7.0, 3.31, 41.99], [-7.75, 4.37, 39.94], [-7.0, 6.63, 39.94], [-7.75, 1.05, 37.89], [-7.0, 3.31, 37.89], [-7.77, 4.39, 35.9], [-6.99, 6.63, 35.84], [-7.78, 1.06, 33.81], [-6.98, 3.3, 33.86], [-7.92, 4.69, 32.22], [-7.17, 0.22, 31.57], [-1.74, 5.82, 53.85], [-0.87, 1.28, 54.56], [-1.48, 2.14, 52.33], [-0.74, 4.42, 52.19], [-1.5, 5.49, 50.16], [-0.75, 1.12, 50.21], [-1.49, 2.15, 48.14], [-0.74, 4.41, 48.14], [-1.49, 5.48, 46.09], [-0.74, 1.09, 46.09], [-1.49, 2.15, 44.04], [-0.74, 4.41, 44.04], [-1.49, 5.48, 41.99], [-0.74, 1.09, 41.99], [-1.49, 2.15, 39.94], [-0.74, 4.41, 39.94], [-1.49, 5.48, 37.89], [-0.74, 1.09, 37.89], [-1.51, 2.16, 35.89], [-0.75, 4.42, 35.8], [-1.48, 5.43, 33.71], [-0.77, 1.07, 33.83], [-1.71, 2.41, 32.12], [-0.75, 4.48, 31.48], [-4.87, 3.61, 53.85], [-4.0, 5.7, 54.56], [-4.61, 6.57, 52.33], [-3.87, 2.2, 52.19], [-4.63, 3.28, 50.16], [-3.89, 5.55, 50.21], [-4.62, 6.58, 48.14], [-3.87, 2.2, 48.14], [-4.62, 3.26, 46.09], [-3.87, 5.52, 46.09], [-4.62, 6.58, 44.04], [-3.87, 2.2, 44.04], [-4.62, 3.26, 41.99], [-3.87, 5.52, 41.99], [-4.62, 6.58, 39.94], [-3.87, 2.2, 39.94], [-4.62, 3.26, 37.89], [-3.87, 5.52, 37.89], [-4.61, 6.59, 35.86], [-3.89, 2.22, 35.8], [-4.59, 3.23, 33.68], [-3.87, 5.52, 33.77], [-4.85, 0.25, 32.09], [-3.97, 2.35, 31.43]], "relaxed_positions_A": [[-2.35, 5.43, 6.88], [-4.7, 3.08, 7.91], [-4.7, 6.52, 8.22], [-2.35, 3.47, 7.94], [-2.35, 1.42, 9.4], [-2.35, 4.7, 9.91], [-4.7, 0.04, 11.31], [-4.7, 3.27, 11.37], [-2.35, 6.62, 11.29], [-2.35, 4.98, 12.95], [-2.35, 1.66, 12.95], [-4.7, 3.32, 14.61], [-4.7, 0.0, 14.61], [-2.35, 3.32, 14.61], [-2.35, 1.66, 16.27], [-2.35, 4.98, 16.27], [-4.7, 0.0, 17.93], [-4.7, 3.32, 17.93], [-2.35, 0.0, 17.93], [-2.35, 4.98, 19.59], [-2.35, 1.66, 19.59], [-4.7, 3.32, 21.25], [-4.7, 0.0, 21.25], [-2.35, 3.32, 21.25], [-2.35, 1.66, 22.91], [-2.35, 4.98, 22.91], [-4.7, -0.02, 24.62], [-4.71, 3.3, 24.44], [-2.36, 6.63, 24.58], [-2.24, 4.72, 26.07], [-2.38, 1.47, 26.51], [-4.71, 3.07, 28.32], [-4.71, 6.55, 27.74], [-2.33, 3.43, 27.96], [-2.33, 5.43, 29.14], [-7.05, 5.43, 6.88], [-0.0, 3.08, 7.91], [-0.01, 6.52, 8.22], [-7.05, 3.47, 7.94], [-7.05, 1.42, 9.4], [-7.05, 4.7, 9.91], [-0.0, 0.04, 11.31], [-0.01, 3.27, 11.37], [-7.05, 6.62, 11.29], [-7.05, 4.98, 12.95], [-7.05, 1.66, 12.95], [0.0, 3.32, 14.61], [0.0, 0.0, 14.61], [-7.05, 3.32, 14.61], [-7.05, 1.66, 16.27], [-7.05, 4.98, 16.27], [0.0, 0.0, 17.93], [0.0, 3.32, 17.93], [-7.05, 0.0, 17.93], [-7.05, 4.98, 19.59], [-7.05, 1.66, 19.59], [0.0, 3.32, 21.25], [0.0, 0.0, 21.25], [-7.05, 3.32, 21.25], [-7.05, 1.66, 22.91], [-7.05, 4.98, 22.91], [-9.4, 0.1, 24.59], [-0.0, 3.3, 24.37], [-7.05, 6.62, 24.6], [-7.16, 4.67, 26.02], [-7.05, 1.47, 26.5], [-9.41, 2.9, 28.4], [-0.05, 6.59, 27.58], [-7.1, 3.44, 27.98], [-7.15, 5.52, 28.98], [-7.94, 1.33, 53.77], [-7.07, 3.43, 54.47], [-7.68, 4.3, 52.25], [-6.94, 6.57, 52.1], [-7.7, 1.0, 50.07], [-6.96, 3.27, 50.12], [-7.7, 4.31, 48.05], [-6.94, 6.57, 48.05], [-7.7, 0.99, 46.0], [-6.94, 3.25, 46.0], [-7.7, 4.31, 43.95], [-6.94, 6.57, 43.95], [-7.7, 0.99, 41.9], [-6.94, 3.25, 41.9], [-7.7, 4.31, 39.85], [-6.94, 6.57, 39.85], [-7.7, 0.99, 37.81], [-6.94, 3.25, 37.81], [-7.7, 4.33, 35.8], [-6.92, 6.58, 35.77], [-7.69, 0.98, 33.72], [-6.89, 3.23, 33.79], [-7.82, 4.65, 32.15], [-7.07, 0.18, 31.53], [-1.68, 5.76, 53.77], [-0.81, 1.21, 54.47], [-1.42, 2.08, 52.25], [-0.68, 4.36, 52.1], [-1.44, 5.43, 50.07], [-0.7, 1.06, 50.12], [-1.43, 2.09, 48.05], [-0.68, 4.35, 48.05], [-1.43, 5.41, 46.0], [-0.68, 1.03, 46.0], [-1.43, 2.09, 43.95], [-0.68, 4.35, 43.95], [-1.43, 5.41, 41.9], [-0.68, 1.03, 41.9], [-1.43, 2.09, 39.85], [-0.68, 4.35, 39.85], [-1.43, 5.41, 37.81], [-0.68, 1.03, 37.81], [-1.46, 2.1, 35.79], [-0.69, 4.36, 35.72], [-1.49, 5.39, 33.64], [-0.7, 1.01, 33.74], [-1.67, 2.36, 32.02], [-0.68, 4.44, 31.45], [-4.81, 3.55, 53.77], [-3.94, 5.64, 54.47], [-4.55, 6.51, 52.25], [-3.81, 2.14, 52.1], [-4.57, 3.22, 50.07], [-3.83, 5.48, 50.12], [-4.56, 6.52, 48.05], [-3.81, 2.14, 48.05], [-4.56, 3.2, 46.0], [-3.81, 5.46, 46.0], [-4.56, 6.52, 43.95], [-3.81, 2.14, 43.95], [-4.56, 3.2, 41.9], [-3.81, 5.46, 41.9], [-4.56, 6.52, 39.85], [-3.81, 2.14, 39.85], [-4.56, 3.2, 37.81], [-3.81, 5.46, 37.81], [-4.51, 6.5, 35.71], [-3.83, 2.16, 35.72], [-4.49, 3.17, 33.58], [-3.87, 5.5, 33.58], [-4.62, -0.04, 31.43], [-3.93, 2.32, 31.32]], "largest_force_eV_per_A": 0.035}, "notes_on_the_results": {"warnings": ["Ca₃PN's bare levels, and so the dipole, are those of its partly filled plane, and may be far from a real surface's. So may the line-up, where the crystals hardly bond.", "In r²SCAN's narrower gaps the two crystals' bands overlap, so charge that passes between them may make the offsets too small."]}, "run_times": ["structure search with the learned potential PET-MAD and D3 (142 atoms): 230 s on 16 vCPUs (AMD EPYC).", "r²SCAN+rVV10 potentials and edges of a bulk crystal in our DFT code, 2 runs (2 to 5 atoms): 4 to 9 s each on 16 vCPUs (AMD EPYC, Intel Xeon).", "HSE06 band edges of a bulk crystal in our DFT code, 2 runs (2 to 5 atoms): 7 to 11 s each on 16 vCPUs (AMD EPYC, Intel Xeon).", "r²SCAN+rVV10 relaxation of a slab in our DFT code, 4 runs (70 to 142 atoms): 68 to 3,722 s each on 16 vCPUs (AMD EPYC, Intel Xeon).", "r²SCAN+rVV10 single point of a slab in our DFT code, 3 runs (70 to 142 atoms): 28 to 331 s each on 16 vCPUs (AMD EPYC, Intel Xeon)."]}